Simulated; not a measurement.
{"formula": "Rb5SbO5", "space_group": "C2/c", "property": "Bader charges", "method": {"name": "r²SCAN, with Bader's analysis of the density", "program": "our DFT code", "known_error": "In our tests on over 100 crystals, our DFT code's and VASP's mean charges of an element differed by 0.01 e in the median, and by about 0.3 e at most, in perchlorates, where our DFT code's match a calculation with all the electrons."}, "notes": ["A Bader charge is not an oxidation state: in a salt it's usually smaller, and in an alloy it also counts how the atoms share the space.", "Our own script averages the atoms' charges, and gives any maximum of the density on a bond between two like atoms of a non-metal or metalloid to those atoms.", "The values leave out spin–orbit coupling.", "The remaining notes are on the crystal's structure and ground state.", "The gap in r²SCAN is typically 20 to 30% too narrow, by our tests."], "caution": "The crystal's structure or ground state is in some doubt; see the notes after the results.", "structure": {"cell": {"a": 7.221, "b": 11.852, "c": 11.321, "beta": 106.36}, "sites": [["Rb", "4e", 0, 0.0596, 0.25], ["Rb", "8f", 0.1057, 0.1372, 0.5418], ["Rb", "8f", 0.1184, 0.3995, 0.0999], ["Sb", "4e", 0, 0.6494, 0.25], ["O", "4e", 0, 0.8146, 0.25], ["O", "8f", 0.1542, 0.3513, 0.627], ["O", "8f", 0.2022, 0.4373, 0.8671]], "relaxed_in": "r²SCAN", "starting_structure": "a guess, made by putting other elements into another crystal's structure, and relaxing or resizing it with learned potentials"}, "values": {"mean_charges_e": {"Rb": 0.82, "Sb": 2.8, "O": -1.38}, "mean_basin_volumes_Å3": {"Rb": 25.6, "Sb": 11.9, "O": 18.1}}, "ground_state": {"method": "r²SCAN", "program": "our DFT code", "energy_above_hull_meV_per_atom": 0, "magnetic_order": "none"}, "notes_on_the_results": {"notes": ["The remaining notes are on the crystal's structure and ground state.", "Only estimates put some other structures of this formula higher, so one may still be lower. They rest partly on a stored DFT result in ABINIT's r²SCAN, shifted by a fit to the scale of our DFT code's r²SCAN, and partly on a structure that a learned potential relaxed, and DFT didn't."]}, "run_times": {"this_property": ["Our DFT code, r²SCAN single point with Bader charges (22 atoms, 96 k-points): 17 s on 16 vCPUs (Intel Xeon)."]}}